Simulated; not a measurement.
{"property": "binding of a point defect to a dislocation", "host": "Rh", "host_structure": "fcc", "dislocation": "1/2⟨110⟩ 60° dislocation", "burgers_vector": "1/2⟨110⟩, 2.67 Å long", "line": "⟨110⟩", "glide_plane": "{111}", "defect": "interstitial C", "series": ["Interstitials at the 1/2⟨110⟩ 60° dislocation in Rh, by defect", "Interstitial C at the dislocations of Rh, by dislocation", "Interstitial C at the 1/2⟨110⟩ 60° dislocation in fcc elements, by host"], "definition": "The defect's energy in the perfect crystal less that at its best place found at the core, each over the same cell without it, so that a positive value means attraction. The defect is defined by the atoms added and removed, and may take any shape.", "cell": "A periodic cell of 630 atoms, 8.0 Å long along the line, has two straight dislocations of opposite sign. Each lies 24 Å from the nearest other, and the cell was strained to cancel its mean normal stresses across the line, which leaves shear stresses of up to 1.8 GPa. Like dislocations repeat every 41 Å on a glide plane, which makes a split or spread core narrower than a lone one. One dislocation takes the defect.", "method": "Plane-wave PAW DFT in our DFT code, at 0 K, with no vibrations or spin–orbit coupling. Every run has a cutoff of 330 eV (the middle of its fade, and below the program's default for many elements), with our DFT code's larger frozen core for Rh, and Gaussian smearing of 0.25 eV. PBEsol relaxed the structures, at its own lattice. The values in r²SCAN and RPBE are single points on those, scaled to each one's own volume. Each supercell's energy follows our DFT code's search for lower electronic states, magnetic ones included. The reference is a perfect supercell of 243 atoms with the same length along the line. Forces are under 0.02 eV/Å, with the atoms over 11 Å across the line from the defect held, on a 1×1×2 k-mesh that is shifted by a quarter step. Half-shifted meshes of 2×3×8 and 3×3×8 in the two cells, run from the same moments with no new search, change PBEsol's binding by +0.06 eV, which is added to each method's value. They also decide between places within 0.08 eV.", "search": "At the core the learned potential PET-MAD made 72 relaxations, from unlike hollows and other places and from random leaps. DFT relaxed 2 structures: the lowest of those. The perfect crystal was searched likewise, with 1 in DFT.", "known_errors": "This kind of calculation narrowly missed its check against measurements. r²SCAN gave 9 of 13 bindings within a factor of 1.5 (median error 18%), while H in Al, N in Fe, O in Ta and Ag in Al were 36 to 70% too weak. Differences between like cases had 13 of 16 signs right, but a median error of 53%, where 50% was allowed. That covers only the hosts Al, Fe, Ni, Cu, Ag, Ta and W. In a test with embedded-atom potentials, this cell bound a vacancy 15% more strongly in Al and 26% more strongly in Cu than a cell over twice as wide. In 5 DFT repeats, a line at least half as long again changed the binding by 0.015 eV (3%) on average. In 11 random cases, a search twice as wide and from another seed changed none by over 0.03 eV (3%). On nine bindings in Al, Cu, Mo and W, eight of them in smaller cells, r²SCAN in VASP differed by 0.012 eV (2%) on average, and by at most 0.035 eV (9%). On 27 in Al, Nb and Ta it differed by 0.029 eV (4%) on average, and most for Fe, whose moments differed too: by 0.12 eV (14%) in Ta, and by 0.23 eV in Nb, where our DFT code found no binding. In 58 tests of r²SCAN, PBEsol and RPBE on small cells, these settings gave forces within 0.5% of those at 600 eV with the default cores.", "binding_energy_eV": {"PBEsol": 0.74, "r²SCAN": 0.72, "RPBE": 0.62}, "agreement": "All find attraction. They span 0.12 eV, or 17% of their mean size.", "by_place": {"about": "PBEsol's binding at each unlike place that it relaxed, on the relaxations' mesh, plus the finer meshes' change of the best place's binding. So the other rows can be 0.1 eV off.", "columns": ["x from the core's middle (Å)", "y", "the clean site's volume (% over the crystal's)", "nearest atoms", "binding (eV)"], "rows": [[-4.3, 2.3, 5.6, "6 Rh at 1.98–2.10 Å", 0.74], [-6.3, 0.5, 2.1, "6 Rh at 1.92–2.14 Å", 0.26]]}, "structures_in_PBEsol": {"about": "Of the main states. Atoms are given in Å from the guest, with z along the line, and at the core y normal to {111}. The crystal's nearest neighbours are 2.67 Å apart. An interstitial's clean site is the six nearest atoms of the clean cell. A Löwdin charge depends on its basis, and suits only a comparison of the two places.", "clean_core": {"atoms_unlike_the_crystal's_by_common_neighbour_analysis_in_2.67_ang_of_line": {"hcp": 7, "other": 3}}, "at_the_core": {"ang_from_the_core's_middle": 4.9, "side": "away from the extra half-plane (stretched)", "clean_site's_Voronoi_volume_percent_over_the_crystal's": 5.6, "nearest_atoms": "6 Rh at 1.98–2.10 Å", "host_atoms_that_moved_over_0.3_bonds": 0, "Lowdin_charge_e": -0.6, "moment_added_to_the_cell_muB": 0.0, "atoms": ["C 0.00 0.00 0.00", "Rh 0.85 1.17 -1.36", "Rh -1.03 -1.03 1.35", "Rh 0.83 1.15 1.44", "Rh -1.00 -1.03 -1.43", "Rh 1.73 -1.06 -0.05", "Rh -1.70 1.23 0.03", "Rh 1.73 -1.06 2.65", "Rh 0.01 3.35 0.12", "Rh -0.75 -3.28 -0.12", "Rh -1.69 1.22 -2.67", "Rh 1.73 -1.06 -2.75", "Rh -1.69 1.22 2.73", "Rh 3.31 1.12 0.09", "Rh -3.45 -0.88 -0.05", "Rh 1.44 -3.30 1.20", "Rh 1.44 -3.29 -1.47"]}, "in_the_perfect_crystal": {"nearest_atoms": "6 Rh at 1.99 Å", "host_atoms_that_moved_over_0.3_bonds": 0, "Lowdin_charge_e": -0.59, "moment_added_to_the_cell_muB": 0.0, "atoms": ["C 0.00 0.00 0.00", "Rh 0.81 1.15 -1.40", "Rh 0.81 1.15 1.40", "Rh -0.81 -1.15 1.40", "Rh -0.81 -1.15 -1.40", "Rh 1.63 -1.15 0.00", "Rh -1.63 1.15 0.00", "Rh -1.57 1.11 -2.70", "Rh 1.57 -1.11 2.70", "Rh 1.57 -1.11 -2.70", "Rh -1.57 1.11 2.70", "Rh 3.14 1.11 0.00", "Rh -3.14 -1.11 0.00", "Rh 0.00 3.33 0.00", "Rh 0.00 -3.33 0.00"]}}, "run_times": ["PBEsol relaxation of the host alone in the dipole's cell, with a search for lower electronic states, in our DFT code (630 atoms): 153 s on one H200.", "a search of a defect's sites and shapes, with the learned potential PET-MAD, 2 runs (243 to 630 atoms): 224 to 316 s each on 16 vCPUs (AMD EPYC, Intel Xeon).", "PBEsol relaxation of the defect in the dipole's cell, with a search for lower electronic states, in our DFT code (631 atoms): 145 s on one H100.", "PBEsol relaxation of the defect in the dipole's cell, with a search for lower electronic states, in our DFT code (631 atoms): 143 s on one H200.", "PBEsol single point of the host alone in the dipole's cell, on a finer mesh, in our DFT code (630 atoms): 138 s on one H200.", "PBEsol single point of the defect in the dipole's cell, on a finer mesh, in our DFT code (631 atoms): 143 s on one H200.", "r²SCAN single point of the defect in the dipole's cell, with a search for lower electronic states, in our DFT code (631 atoms): 245 s on one H200.", "r²SCAN single point of the host alone in the dipole's cell, with a search for lower electronic states, in our DFT code (630 atoms): 235 s on one H200.", "RPBE single point of the defect in the dipole's cell, with a search for lower electronic states, in our DFT code (631 atoms): 148 s on one H200.", "RPBE single point of the host alone in the dipole's cell, with a search for lower electronic states, in our DFT code (630 atoms): 135 s on one H200.", "PBEsol relaxation of the host alone in the perfect supercell, with a search for lower electronic states, in our DFT code (243 atoms): 627 s on 16 vCPUs (AMD EPYC).", "PBEsol relaxation of the defect in the perfect supercell, with a search for lower electronic states, in our DFT code (244 atoms): 613 s on 16 vCPUs (AMD EPYC).", "PBEsol single point of the host alone in the perfect supercell, on a finer mesh, in our DFT code (243 atoms): 26 s on one H100.", "PBEsol single point of the defect in the perfect supercell, on a finer mesh, in our DFT code (244 atoms): 26 s on one H200.", "r²SCAN single point of the defect in the perfect supercell, with a search for lower electronic states, in our DFT code (244 atoms): 1,106 s on 16 vCPUs (AMD EPYC).", "r²SCAN single point of the host alone in the perfect supercell, with a search for lower electronic states, in our DFT code (243 atoms): 1,103 s on 16 vCPUs (AMD EPYC).", "RPBE single point of the defect in the perfect supercell, with a search for lower electronic states, in our DFT code (244 atoms): 623 s on 16 vCPUs (AMD EPYC).", "RPBE single point of the host alone in the perfect supercell, with a search for lower electronic states, in our DFT code (243 atoms): 514 s on 16 vCPUs (AMD EPYC)."]}